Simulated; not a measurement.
{"property": "structure and energy of a dislocation's core", "host": "GaN", "host_structure": "wurtzite", "dislocation": "basal 90° Shockley partial", "burgers_vector": "1/3⟨1-100⟩, 1.84 Å long", "line": "⟨11-20⟩", "glide_plane": "(0001)", "form": "Ga core: another bonding, which relaxed from the start 'glide set, with the double-period reconstruction', split or spread over 5 Å; N core: another bonding, which relaxed from the start 'glide set, with the double-period reconstruction'", "series": "The basal 90° Shockley partial by host and by form, and the dislocations of GaN.", "cell": "A periodic cell of 288 atoms, 6.4 Å long along the line, has two straight dislocations of opposite sign, joined by a ribbon of I2 stacking fault. Each lies 15 Å from the nearest other, and the cell was strained to cancel its mean stress, except along the line. The two cores are chemically unlike, and can carry opposite charges, which shifts each one's electrostatic potential.", "method": "Plane-wave PAW DFT, at 0 K, with no vibrations or spin–orbit coupling. Every run has a cutoff of 330 eV (the middle of its fade, and below the program's default for many elements) and Gaussian smearing of 0.01 eV. r²SCAN relaxed the structures, at its own lattice. The values in HSE06 and a dielectric-dependent r²SCAN hybrid (18.4% exact exchange, which is 1/ε∞ in r²SCAN) are single points on those. Each supercell's energy follows the DFT code's search for lower electronic states, magnetic ones included. Forces are under 0.005 eV/Å on a 1×1×2 k-mesh that is shifted by a quarter step. The final energies and bands are on Γ-centred meshes, of 1×1×6 in r²SCAN, and 1×1×4 in HSE06 and the dielectric-dependent r²SCAN hybrid.", "search": "Classical potentials, fitted to other crystals of this sort or to this one, relaxed 704 starts from elasticity, some after heating. DFT relaxed 3 of their low or well-known forms. The learned potential PET-MAD then relaxed 480 random leaps from the lowest, and DFT relaxed 6 of its other forms. Only neutral, stoichiometric cells of this period were tried.", "definition": "Energies are for each Å of one dislocation, as the mean of the two. The excess is over the same atoms in the perfect crystal, and depends on this cell. The core's energy is that less the array's anisotropic elastic energy and the fault's, such that a lone dipole of width d along x has 2 E_core + 2 K ln(d/b) + γd. So it depends on the choice of b as the core's radius. The excess volume is the cell's over the crystal's for the same atoms, at the crystal's length along the line. Forms are compared by the core's energy, with r²SCAN's elastic and fault energies in every method.", "known_errors": "This kind of calculation missed its check against measurements. Only 4 of 11 HSE06 level depths were within a factor of 1.5 (median error 61%), and those of partials in CdTe, ZnSe and GaN, which charge each other in these cells, were 680–850% too deep. r²SCAN matched 9 of 11 imaged forms, no better than guessing, missing AlN's edge and GaN's mixed core. Two spacings in CdTe were 1% and 11% too wide. Energies and bond lengths are unchecked. For the lowest forms of 12 partials and Lomer dislocations, a cell with 1.8 times the atoms changed the core's energy by 0.005 eV/Å (2%) on average, and the array's HSE06 gap by 0.05 eV (5%). Split and metallic cores can change several times as much. In 19 random cases, twice as many leaps from another seed found a lower form twice, by up to 0.015 eV/Å (4%), and once missed the first search's, by 0.07 eV/Å (12%). In 58 tests of r²SCAN, PBEsol and RPBE on small cells, these settings gave forces within 0.5% of those at 600 eV with the default cores.", "doubts": ["Some of these results are doubtful; see the notes after them."], "excess_energy_eV_per_ang": {"r²SCAN": 1.293, "HSE06": 1.32, "dielectric-dependent r²SCAN hybrid": 1.362}, "agreement": "They span 0.069 eV/Å, or 5% of their mean size.", "in_r²SCAN": {"core_energy_eV_per_ang": 0.74, "elastic_energy_eV_per_ang": 0.526, "prefactor_K_eV_per_ang": 0.258, "fault_energy_mJ_per_m2": 52, "excess_volume_ang3_per_ang": 0.6, "crystal": {"lattice_ang": {"a": 3.184, "c": 5.184}, "stiffness_GPa": {"C11": 364, "C12": 133, "C13": 95, "C33": 401, "C44": 98}}}, "forms": {"energy_over_r²SCAN's_lowest_form_eV_per_ang": {"Ga core: a bonding that the learned potential proposed, split or spread over 5 Å; N core: a bonding that the learned potential proposed": {"r²SCAN": 0.0, "HSE06": 0.0, "dielectric-dependent r²SCAN hybrid": 0.0}, "Ga core: another bonding, which relaxed from the start 'glide set, unreconstructed'; N core: glide set, unreconstructed": {"r²SCAN": 0.011, "HSE06": 0.017, "dielectric-dependent r²SCAN hybrid": 0.018}, "Ga core: another bonding, which relaxed from the start 'glide set, with the double-period reconstruction', split or spread over 5 Å; N core: another bonding, which relaxed from the start 'glide set, with the double-period reconstruction'": {"r²SCAN": 0.051, "HSE06": 0.028, "dielectric-dependent r²SCAN hybrid": 0.054}}, "agreement": "No method puts another form more than 0.005 eV/Å below r²SCAN's lowest.", "starts_that_gave_no_form_of_their_own": {"glide set, with the single-period reconstruction": "It became like the form: Ga core: another bonding, which relaxed from the start 'glide set, unreconstructed'; N core: glide set, unreconstructed."}}, "Kohn_Sham_levels": {"about": "In eV above the perfect crystal's valence edge, as the potential at the atoms farthest from the cores places it, and at the mesh's k-points. They include the shifts from the array's strain and its fault. Where has_gap is false, bands overlap or are partly filled. bands has up to four filled and four empty ones that reach into the gap (in a magnetic cell each is one spin's), each as its lowest and highest level, its filling, and at its end nearest mid-gap its shares within 2.3 bonds of the Ga core and the N core (where an even spread gives 0.11).", "r²SCAN": {"crystal's_gap": 2.37, "highest_filled_level": 1.58, "lowest_empty_level": 2.05, "has_gap": true}, "HSE06": {"crystal's_gap": 3.21, "highest_filled_level": 1.58, "lowest_empty_level": 2.81, "has_gap": true, "bands": [[0.1, 0.4, 1.0, 0.02, 0.7], [0.49, 0.64, 1.0, 0.88, 0.02], [0.56, 0.72, 1.0, 0.02, 0.79], [1.47, 1.58, 1.0, 0.0, 0.94], [2.81, 3.19, 0.0, 0.59, 0.02]]}, "dielectric-dependent r²SCAN hybrid": {"crystal's_gap": 3.7, "highest_filled_level": 1.61, "lowest_empty_level": 3.29, "has_gap": true}}, "structure_in_r²SCAN": {"about": "z is along the line, and y normal to (0001). The atoms nearest to a core are given as element, x, y and z in Å from its middle, and Löwdin charge in e (less the cell's mean). Atoms count as bonded within 1.2 times the crystal's bond, and like ones that share no unlike neighbour within 1.22 times their covalent radii's sum and 1.4 bonds (1.5 if both lack a neighbour). A core is named after the element of most of its oddly bonded atoms.", "cell_ang": [[17.39, -15.61, 0.06], [15.65, 15.61, 0.08], [0.0, 0.0, 6.37]], "Ga core": {"period_ang": 6.37, "in_6.37_ang_of_line": {"rings_of_3_4_5_or_7_atoms": {"4": 1, "5": 4, "7": 4}, "atoms_without_their_four_usual_neighbours": {"Ga bonded to 1 Ga and 3 N": 2, "Ga bonded to 2 Ga and 3 N": 1, "Ga bonded to 3 N": 1}}, "shortest_and_longest_bonds_ang": {"Ga–N": [1.86, 2.12], "Ga–Ga": [2.6, 2.62]}, "least_and_greatest_bond_angle_deg": [65, 143], "least_and_greatest_Voronoi_volume_percent_over_the_crystal's": [-4.1, 20.2], "electron's_potential_energy_around_it_over_the_far_atoms'_eV": -0.37, "atoms": ["Ga 0.58 0.22 1.73 0.70", "Ga 0.59 0.22 4.53 0.69", "N -0.43 -0.63 3.13 -0.84", "N 0.83 -0.53 6.32 -0.80", "N 0.36 2.11 1.56 -0.84", "N 0.35 2.11 4.71 -0.84", "Ga -2.19 0.10 3.13 0.83", "Ga -2.42 0.21 6.32 0.86", "Ga 0.40 -2.48 6.32 0.82", "Ga 0.17 -2.54 3.13 0.83", "Ga -0.50 2.72 6.32 0.84", "Ga 2.79 0.20 3.14 0.45", "Ga -0.54 2.76 3.13 0.84", "Ga 2.85 0.10 6.33 0.81", "N -2.98 -0.59 4.73 -0.83", "N -2.99 -0.59 1.53 -0.83", "N -2.33 2.03 3.13 -0.84", "N -2.33 2.07 6.31 -0.83", "N 1.28 -3.08 1.58 -0.82", "N 1.28 -3.08 4.68 -0.82", "N -1.55 -3.04 6.31 -0.82", "Ga 2.19 2.77 4.73 0.84", "Ga 2.19 2.77 1.56 0.84", "N -1.68 -3.19 3.13 -0.83", "N 3.00 2.05 6.33 -0.83", "Ga -2.63 -2.55 4.73 0.84", "Ga -2.63 -2.55 1.53 0.84", "N 3.63 -0.58 1.56 -0.80", "N 3.63 -0.58 4.73 -0.81"]}, "N core": {"period_ang": 6.37, "in_6.37_ang_of_line": {"rings_of_3_4_5_or_7_atoms": {"5": 2, "7": 4}, "atoms_without_their_four_usual_neighbours": {"N bonded to 3 Ga": 2, "N bonded to 3 Ga and 1 N": 2}}, "shortest_and_longest_bonds_ang": {"Ga–N": [1.82, 2.12], "N–N": [1.6, 1.6]}, "least_and_greatest_bond_angle_deg": [87, 134], "least_and_greatest_Voronoi_volume_percent_over_the_crystal's": [-9.5, 15.7], "electron's_potential_energy_around_it_over_the_far_atoms'_eV": 0.37, "atoms": ["N 0.44 -0.11 6.24 -0.88", "Ga -0.15 0.68 1.40 0.83", "N 1.02 -0.10 2.73 -0.53", "Ga 0.86 0.64 4.63 0.85", "Ga 0.29 -1.95 6.30 0.85", "Ga 0.36 -1.98 3.09 0.85", "N -2.03 0.06 1.57 -0.82", "N -2.09 -0.02 4.68 -0.86", "N 2.47 -0.12 2.04 -0.53", "N 0.40 2.60 4.72 -0.81", "N 0.25 2.63 1.56 -0.82", "N 2.79 0.02 4.90 -0.85", "Ga -2.79 0.68 6.27 0.83", "N 1.16 -2.64 4.72 -0.85", "Ga -2.86 0.70 3.16 0.81", "N 1.14 -2.72 1.52 -0.86", "N -1.46 -2.58 3.14 -0.83", "Ga -2.30 -1.88 1.55 0.85", "Ga -2.32 -1.88 4.73 0.83", "N -1.51 -2.62 6.33 -0.85", "Ga 3.22 0.66 0.23 0.84", "Ga -0.63 3.23 6.30 0.83", "Ga -0.65 3.24 3.18 0.83", "Ga 2.91 -1.90 4.83 0.86", "Ga 2.88 -2.01 1.68 0.84", "Ga 3.58 0.71 3.37 0.83", "N -2.54 2.67 6.32 -0.82"]}}, "notes_on_the_results": {"doubts": ["A core is split or spread over 5 Å, so its parts lie nearer to the other dislocation than its middle does, and its energy depends on this cell more than a compact one's."]}, "run_times": ["r²SCAN relaxations of a clean dipole's atoms and cell, in the DFT code, 7 runs (288 atoms): 504 to 2,835 s each on 16 vCPUs (AMD EPYC).", "r²SCAN single point of a clean dipole, with a search for lower electronic states, in the DFT code (288 atoms): 322 s on 16 vCPUs (AMD EPYC).", "HSE06 single point of a clean dipole, with a search for lower electronic states, in the DFT code (288 atoms): 32 s on one H200.", "dielectric-dependent r²SCAN hybrid single point of a clean dipole, with a search for lower electronic states, in the DFT code (288 atoms): 46 s on one H200.", "r²SCAN relaxations of the stacking fault alone, in the DFT code (12 atoms): 35 s on 8 vCPUs (AMD EPYC).", "a search for other forms of the cores, with the learned potential PET-MAD, 3 runs (288 atoms): 437 to 536 s each on 16 vCPUs (Intel Xeon).", "r²SCAN single point of the perfect supercell, with a search for lower electronic states, in the DFT code (288 atoms): 204 s on 16 vCPUs (AMD EPYC).", "HSE06 single point of the perfect supercell, with a search for lower electronic states, in the DFT code (288 atoms): 27 s on one H200.", "dielectric-dependent r²SCAN hybrid single point of the perfect supercell, with a search for lower electronic states, in the DFT code (288 atoms): 42 s on one H200."]}